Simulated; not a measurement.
{"what": "One H atom of 25 eV hits Si(100)-(2×1), with one F on each dimer atom, along the normal, as an ion from a plasma would", "aimed_at": "a point 0.1 Å from the highest Si atom", "series": "Other records change one of the energy, the projectile, the angle, the aim and the surface.", "method": "Born–Oppenheimer dynamics on r²SCAN forces from plane-wave PAW DFT in VASP, at a cutoff of 400 eV, with the PAW files Si_GW, H_GW and F_GW_new, the Γ point, Gaussian smearing of 0.08 eV and no dipole correction. Our script moved the atoms by velocity Verlet, with a varying time step. The slab was relaxed in r²SCAN, to forces of 0.02 eV/Å, and starts at rest, with no thermal or zero-point motion. The H arrives as a neutral atom with 25 eV far from the surface, and stands for an ion that has been neutralised on its way in. It starts spin-polarised, and the total spin is free to change. The atoms at the slab's back are on weak springs, with friction and a mass of at least 16 daltons, so that they take up the shock as a deep solid would. Atoms over 6.1 Å to the side of the first contact have a weaker friction, which takes up what would have spread sideways, unless the projectile has touched them or they're off their sites. Spin-polarised states are tried as atoms come loose. They're also tried every 70 steps while a bond is broken. From 62 fs on, up to 32 more trials come every four steps while a recoil of B, C, N, O, S, Se, Mo or W that has been torn from its bonds has no moment, or has come back with a high spin (when a lower one is tried), and up to 20 of them every ten steps while a bond is broken and there's no spin. A torn recoil counts as loose. If a trial's state is lower, and the atom or group that gains the moment is loose, that gets the difference back as motion, having been pulled back by too high a state. Otherwise the difference is lost. Whatever comes clear of the slab is taken out of the cell, and its energy is corrected for the rest of its way by calculating it and the slab apart. The run ends 60 fs after the last atom had 1 eV or was on its way out, or at a limit of time or steps. It goes on for up to 510 fs after the hardest collision while a halogen, or a projectile heavier than He, is driven in and most of the energy is potential, since it may then rebound. This one reached its limit at 62 fs, and was continued while something was on its way out, for up to half as long again. If a bond has changed, an atom other than H is over 2 Å from its place, or the slab has gained or lost an atom, it's then relaxed with its back held, which is a sudden quench. Any fall to another spin state that VASP made by itself, between trials, counts in the total's error.", "surface": "The slab was cut from the bulk crystal, with 7 atomic layers and an H-capped back. The lowest 2 layers and their H are held. For this impact it was repeated sideways, to 2 times the area and thickened by 2.7 Å of its crystal. The cell is Si₁₄₄F₁₆H₃₂, over 236 Å², and 13.2 Å thick. Here only 64 atoms count as its back, and the rest are free.", "known_errors": "This is one trajectory, and no yield or mean. The first collision changes smoothly with the aim and the energy, but what leaves and what damage stays can change wholly with a shift of a few tenths of an Å, as a real surface's vibrations would bring. The surface is undamaged, where one under a plasma is soon disordered. The electrons stay in their ground state, so an ion's neutralisation energy and any heating of the electrons are left out. Along the part of its path that lies no more than 1 Å outside the slab, Lindhard and Scharff's formula puts the projectile's loss to them at 6.4 eV (26% of its energy), which is only a rough guide for so slow an atom. The usual cells' sizes and frictions were tested with the learned potential NEP89 and a ZBL repulsion, on 780 impacts of Ar at 25 to 75 eV on 13 surfaces, against cells of about 800 to 1,500 atoms, which for the amorphous ones were wider but no deeper. The projectile's fate was the same in 97%, and the energy that it kept differed by a mean 0.4% of the impact's. Where either cell lost an atom off its top, both lost as many in about 70%. The counts of broken bonds differed by 28% of their mean. This sort of impact hasn't been checked against measurements.", "doubts": ["Some of these results are doubtful; see the notes after them."], "depths": "Depths count down from the host's top, which is the highest atom of its own elements in the slab at rest, outside any loose molecule, and are negative above that. Bonds are judged by distance.", "first_atoms_near_the_line_of_flight_in_r²SCAN": [{"atom": "F", "depth_Å": -1.51, "off_the_line_by_Å": 0.59, "bonded_to": "1 Si", "its_shortest_bond_Å": 1.61, "Bader_charge_e": -0.84}, {"atom": "Si", "depth_Å": 0.0, "off_the_line_by_Å": 0.1, "bonded_to": "3 Si and 1 F", "its_shortest_bond_Å": 1.61, "Bader_charge_e": 0.87}, {"atom": "Si", "depth_Å": 1.2, "off_the_line_by_Å": 1.95, "bonded_to": "4 Si", "its_shortest_bond_Å": 2.35}, {"atom": "Si", "depth_Å": 4.0, "off_the_line_by_Å": 1.18, "bonded_to": "4 Si", "its_shortest_bond_Å": 2.34}], "the_hardest_collision": {"about": "The step with the greatest force on the projectile, before anything had left. Its potential energy counts from the slab at rest and the projectile far away, and is a single point in each method on r²SCAN's structures. ", "fs": 16.4, "depth_Å": 2.68, "nearest_atom": "Si", "distance_Å": 0.74, "r²SCAN_force_eV_per_Å": 82.1, "the_projectile's_kinetic_energy_eV": 4.64, "potential_energy_eV": {"r²SCAN": 18.78, "r²SCAN+rVV10": 18.74, "PBEsol": 18.42, "RPBE": 18.84}, "the_methods'_spread": "0.42 eV, which is 2% of the impact's energy"}, "starting_structure": {"about": "36 atoms at and beneath the first contact, relaxed in r²SCAN. All places are in Cartesian Å, with x and y from the aim, and z from the host's top. The line of flight crosses x = y = 0 at z = 0.00.", "cell": [[10.872, 10.872, 0.0], [-10.872, 10.872, 0.0], [0.0, 0.0, 27.2]], "r²SCAN_gap_on_these_k-points_eV": 1.16, "atoms": ["F 1.99 -2.12 1.52", "F 4.71 0.59 1.52", "F -3.45 3.31 1.52", "F -0.73 -4.84 1.52", "F -0.48 0.35 1.51", "F 2.24 3.06 1.51", "F -3.20 -2.37 1.51", "Si -0.09 -0.03 0.00", "Si 1.62 -1.74 0.00", "Si 2.62 2.68 0.00", "Si -2.81 -2.75 0.00", "Si 4.33 0.97 0.00", "Si -1.10 -4.46 0.00", "Si -3.82 3.69 0.00", "Si 3.42 -0.83 -1.19", "Si -2.01 4.60 -1.19", "Si -4.73 1.88 -1.19", "Si 0.82 1.77 -1.20", "Si -1.90 -0.95 -1.20", "Si 0.71 -3.55 -1.20", "Si 3.54 4.49 -1.20", "Si -4.62 -3.66 -1.20", "Si -0.60 3.19 -2.46", "Si -3.31 0.47 -2.46", "Si 4.84 -2.25 -2.46", "Si 2.12 -4.97 -2.46", "Si 2.12 0.47 -2.67", "Si -0.59 -2.25 -2.67", "Si -1.95 1.83 -3.85", "Si 0.77 4.54 -3.85", "Si -4.67 -0.89 -3.85", "Si 0.77 -0.89 -4.00", "Si 3.48 1.83 -4.00", "Si -1.95 -3.61 -4.00", "Si -0.62 0.49 -5.28", "Si 2.15 -2.28 -5.28"]}, "notes_on_the_results": {"doubts": ["The run reached its limit of steps at 62 fs, and was stopped at 65, so more might yet have happened."]}, "run_times": ["r²SCAN relaxation in VASP (192 atoms): 1,748 s on 32 vCPUs (AMD EPYC).", "single points of a free atom or molecule in VASP, in several spin states (r²SCAN) (1 atoms): 30 s on 16 vCPUs (AMD EPYC).", "a leg of a r²SCAN trajectory in VASP, 10 runs (193 atoms): 3,142 to 8,056 s each on 32 vCPUs (AMD EPYC, Intel Xeon).", "single points in VASP (r²SCAN, r²SCAN+rVV10, PBEsol, RPBE), 2 runs (192 to 193 atoms): 603 to 884 s each on 32 vCPUs (AMD EPYC, Intel Xeon).", "single points of a free atom or molecule in VASP, in several spin states (r²SCAN, r²SCAN+rVV10, PBEsol, RPBE) (1 atoms): 65 s on 16 vCPUs (AMD EPYC).", "r²SCAN single point in VASP, with Bader's charges by critic2 (192 atoms): 302 s on 32 vCPUs (Intel Xeon)."]}